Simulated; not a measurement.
{"series": "Selective deposition: each precursor on a layer of pyridine on bare Cu(111)", "what_changes": "the precursor", "about": "These values are gathered from the members' own records, and the series may have further members that aren't given here. A pair of members is compared in the methods that have both. The methods disagree on it if two put it in opposite orders, each by more than any stated margin, and it's otherwise too close to tell if one is within that margin. Signs are counted likewise. A percentage is null where the mean size is within the margin. Agreement between methods doesn't show that they're right.", "quantities": [{"quantity": "the whole precursor's adsorption energy on the full layer, in eV", "methods_and_checks": ["Plane-wave PAW DFT on slabs in the DFT code. Learned potentials proposed the structures, r²SCAN+rVV10 converged them, and any other method is a single point on those. Energies have no zero-point terms. Each member has the fastest of its searched reactions, by transition-state theory at 250 °C and 10 Pa, so the sort can change along the series. A product can fall back until its by-product leaves, or until a further step uses it up, which is assumed to take a second. An H atom that splits off an arriving molecule on a metal is assumed not to return. The layer is one packing in a small periodic cell, on an ideal slab, and a missing molecule repeats in every cell. A real layer has a range of gaps, and boundaries and dirt, and can spread aside to make room. A co-reactant can also change it, as by hydrolysing a silane's remaining ligands. So these numbers don't say whether a real film grows. No barrier in a layer has been checked against a measurement. Forty cases on layers were searched again, from another seed and with twice the effort. In r²SCAN+rVV10, 76 bound states moved by 0.06 eV on average (5% of the binding), and three were lower by 0.2 to 0.9 eV. 126 reactions' tops moved by 0.15 eV (13% of their mean distance from the gas's level): 12 were lower by 0.2 to 1.3 eV, and 14 higher by 0.2 to 1.0. So the fastest rate at 250 °C moved over a hundredfold on 17 of 75 faces. Both searches share their potentials and their rules for sites, and can miss the same path. These are calculated steps on ideal slabs, and no forecast of whether or where a film grows, even where the methods agree. A rule that we built on such steps called 22 of 50 published cases of selective deposition rightly (44%), where always saying “no selectivity” gets 25."], "members": [{"member": "Hf(NEtMe)₄ [tetrakis(ethylmethylamido)hafnium]", "r²SCAN+rVV10": -0.74, "rev-vdW-DF2": -0.64, "optB88-vdW": -0.95}, {"member": "Hf(NMe₂)₄ [tetrakis(dimethylamido)hafnium]", "r²SCAN+rVV10": -0.65, "rev-vdW-DF2": -0.55, "optB88-vdW": -0.82}, {"member": "Hf(OtBu)₄ [tetrakis(tert-butoxo)hafnium]", "r²SCAN+rVV10": -0.88, "rev-vdW-DF2": -0.73, "optB88-vdW": -1.17}, {"member": "HfCl₄ [hafnium tetrachloride]", "r²SCAN+rVV10": -0.38, "rev-vdW-DF2": -0.34, "optB88-vdW": -0.5}, {"member": "HfCp(NMe₂)₃ [(cyclopentadienyl)tris(dimethylamido)hafnium]", "r²SCAN+rVV10": -0.65, "rev-vdW-DF2": -0.55, "optB88-vdW": -0.82}, {"member": "HfI₄ [hafnium tetraiodide]", "r²SCAN+rVV10": -0.61, "rev-vdW-DF2": -0.57, "optB88-vdW": -0.77}, {"member": "MoCl₅ [molybdenum pentachloride]", "note": "It's held by a transfer of charge, with no bond, and so this depends on its coverage.", "r²SCAN+rVV10": -2.52, "rev-vdW-DF2": -2.05, "optB88-vdW": -2.28}, {"member": "MoO₂Cl₂ [dichlorodioxomolybdenum]", "note": "It's held by a transfer of charge, with no bond, and so this depends on its coverage.", "r²SCAN+rVV10": -1.24, "rev-vdW-DF2": -1.04, "optB88-vdW": -1.23}, {"member": "Ru(EtCp)₂ [bis(ethylcyclopentadienyl)ruthenium]", "r²SCAN+rVV10": -0.63, "rev-vdW-DF2": -0.53, "optB88-vdW": -0.75}, {"member": "Ru(dmbd)(CO)₃ [tricarbonyl(2,3-dimethylbutadiene)ruthenium]", "r²SCAN+rVV10": -0.52, "rev-vdW-DF2": -0.44, "optB88-vdW": -0.65}, {"member": "Ru(tmm)(CO)₃ [tricarbonyl(trimethylenemethane)ruthenium]", "r²SCAN+rVV10": -0.5, "rev-vdW-DF2": -0.43, "optB88-vdW": -0.61}, {"member": "RuCp₂ [bis(cyclopentadienyl)ruthenium]", "r²SCAN+rVV10": -0.61, "rev-vdW-DF2": -0.52, "optB88-vdW": -0.71}, {"member": "RuO₄ [ruthenium tetroxide]", "r²SCAN+rVV10": -2.71, "rev-vdW-DF2": -1.63}]}, {"quantity": "the energy of the fastest reaction's top on the full layer, from the reactants, in eV"}, {"quantity": "the whole precursor's adsorption energy on the layer with one molecule missing, in eV", "methods_and_checks": ["Plane-wave PAW DFT on slabs in the DFT code. Learned potentials proposed the structures, r²SCAN+rVV10 converged them, and any other method is a single point on those. Energies have no zero-point terms. Each member has the fastest of its searched reactions, by transition-state theory at 250 °C and 10 Pa, so the sort can change along the series. A product can fall back until its by-product leaves, or until a further step uses it up, which is assumed to take a second. An H atom that splits off an arriving molecule on a metal is assumed not to return. The layer is one packing in a small periodic cell, on an ideal slab, and a missing molecule repeats in every cell. A real layer has a range of gaps, and boundaries and dirt, and can spread aside to make room. A co-reactant can also change it, as by hydrolysing a silane's remaining ligands. So these numbers don't say whether a real film grows. No barrier in a layer has been checked against a measurement. Forty cases on layers were searched again, from another seed and with twice the effort. In r²SCAN+rVV10, 76 bound states moved by 0.06 eV on average (5% of the binding), and three were lower by 0.2 to 0.9 eV. 126 reactions' tops moved by 0.15 eV (13% of their mean distance from the gas's level): 12 were lower by 0.2 to 1.3 eV, and 14 higher by 0.2 to 1.0. So the fastest rate at 250 °C moved over a hundredfold on 17 of 75 faces. Both searches share their potentials and their rules for sites, and can miss the same path. These are calculated steps on ideal slabs, and no forecast of whether or where a film grows, even where the methods agree. A rule that we built on such steps called 22 of 50 published cases of selective deposition rightly (44%), where always saying “no selectivity” gets 25."], "members": [{"member": "Hf(NEtMe)₄ [tetrakis(ethylmethylamido)hafnium]", "r²SCAN+rVV10": -1.14, "rev-vdW-DF2": -0.89, "optB88-vdW": -1.31}, {"member": "Hf(NMe₂)₄ [tetrakis(dimethylamido)hafnium]", "r²SCAN+rVV10": -0.98, "rev-vdW-DF2": -0.77, "optB88-vdW": -1.17}, {"member": "Hf(OtBu)₄ [tetrakis(tert-butoxo)hafnium]", "r²SCAN+rVV10": -0.97, "rev-vdW-DF2": -0.79, "optB88-vdW": -1.26}, {"member": "HfCl₄ [hafnium tetrachloride]", "note": "It binds more strongly beyond a barrier to its entry.", "r²SCAN+rVV10": -0.73, "rev-vdW-DF2": -0.6, "optB88-vdW": -0.83}, {"member": "HfCp(NMe₂)₃ [(cyclopentadienyl)tris(dimethylamido)hafnium]", "r²SCAN+rVV10": -0.92, "rev-vdW-DF2": -0.73, "optB88-vdW": -1.11}, {"member": "HfI₄ [hafnium tetraiodide]", "r²SCAN+rVV10": -1.67, "rev-vdW-DF2": -1.13, "optB88-vdW": -1.22}, {"member": "MoCl₅ [molybdenum pentachloride]", "r²SCAN+rVV10": -3.61, "rev-vdW-DF2": -2.61, "optB88-vdW": -2.91}, {"member": "MoO₂Cl₂ [dichlorodioxomolybdenum]", "r²SCAN+rVV10": -1.65, "rev-vdW-DF2": -1.09, "optB88-vdW": -1.28}, {"member": "Ru(EtCp)₂ [bis(ethylcyclopentadienyl)ruthenium]", "r²SCAN+rVV10": -0.9, "rev-vdW-DF2": -0.79, "optB88-vdW": -1.12}, {"member": "Ru(dmbd)(CO)₃ [tricarbonyl(2,3-dimethylbutadiene)ruthenium]", "r²SCAN+rVV10": -0.92, "rev-vdW-DF2": -0.77, "optB88-vdW": -1.08}, {"member": "Ru(tmm)(CO)₃ [tricarbonyl(trimethylenemethane)ruthenium]", "r²SCAN+rVV10": -0.59, "rev-vdW-DF2": -0.49, "optB88-vdW": -0.75}, {"member": "RuCp₂ [bis(cyclopentadienyl)ruthenium]", "r²SCAN+rVV10": -0.71, "rev-vdW-DF2": -0.53, "optB88-vdW": -0.81}, {"member": "RuO₄ [ruthenium tetroxide]", "r²SCAN+rVV10": -3.63, "rev-vdW-DF2": -2.67, "optB88-vdW": -2.9}]}, {"quantity": "the energy of the fastest reaction's top on the layer with one molecule missing, from the reactants, in eV"}]}